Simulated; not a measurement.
{"material": "I4/mcm V₅Si₃(101) on P-31m PbSb₂O₆(11-20)", "family": "metals on semiconductors and insulators", "design": {"substrate": "PbSb2O6", "film": "V5Si3", "fit": 1}, "method": "One abrupt interface between two stoichiometric slabs in vacuum, at 0 K, with the film strained to the substrate. Indices are on the axes of each space group's standard setting. Each crystal was relaxed beforehand in r²SCAN+rVV10 in VASP. The learned potential PET-MAD ranked its faces and endings, and with D3 chose the arrangement, and but for magnetic metals and some other magnets set the film's thinning and inner displacements and each slab's far face, which DFT holds as they are. r²SCAN+rVV10 in our DFT code (PAW, 480 eV, dipole correction) relaxed up to 6 Å on each side of the interface, and the same atoms of each slab alone, for up to three pairs of endings. The values are those of the pair with the highest work of separation less the cost of its two cuts, which is the potential's less what the bare slabs gain in DFT. Band edges are those of the unstrained bulk crystals in HSE06, plus any spin–orbit shift from r²SCAN in VASP, lined up by the atoms' potentials in each slab's middle, and followed to the interface along any field there.", "check_against_measurements": {"summary": "The barriers were compared with published measurements on 249 pairs, whatever face was measured and with a pair's two barriers related by its measured gap, and were 0.45 eV off for electrons and 0.53 for holes (root mean square), with the largest misses on wide gaps. Their differences between two substrates under one metal beat predicting none, though for electrons only narrowly without the gaps of over 5 eV, but those between two metals on one substrate didn't: they were 0.44 eV off against 0.38, though 70% of those measured at 0.2 eV or more had the right sign. The works were compared with those of 62 pairs, mostly from liquid drops on ceramics or glass and then raised by 28% (the median by which the solid metals' calculated surface energies exceed their liquids' measured surface tensions), and were 0.76 J/m² too high on average, most of all on nitrides, SiC and diamond, and their differences were worse than predicting none (1.04 against 0.54 J/m²). The dipole is unchecked. Where two metals' barriers were calculated to differ by 0.65 eV or more, the measured difference was typically a third of that, so a ranking of metals is the calculation's, and may not hold in real contacts. The 25 electron barriers that were calculated at 0.6 eV or less, with 1.5 eV or more for holes, were 0.5 eV too low on average. About a fifth of the library was added after this comparison: most of its magnets, ordered alloys and semimetals, every crystal of over 24 atoms, and those with Pr, Nd or a noble gas. Eleven electron barriers with those metals, seven of them Cr's, were then 0.77 eV off, or 0.43 without Cr on BN, which was 2.2 eV too low. Three more were stopped unfinished.", "properties": {"electron barrier": {"bar": "missed, with an error in a change of substrate of 0.63 eV, against a bar of 0.40 and 1.31 for predicting no change", "least_change_taken_as_resolved": "0.65 eV"}, "hole barrier": {"bar": "missed, with an error in a change of substrate of 0.80 eV, against a bar of 0.40 and 1.71 for predicting no change", "least_change_taken_as_resolved": "0.8 eV"}}, "failed": {"a barrier's change between two metals on one substrate": "an error of 0.44 eV, against a bar of 0.40 and 0.38 for predicting no change", "work of separation": "an error in a change of 1.04 J/m², against a bar of 0.45 and 0.54 for predicting no change"}}, "known_limit": "Against measurements of liquid metals on crystals with a gap, this method's works of separation did worse than predicting no change. They are those of ideal, clean faces, and can be many times the measured ones, above all on diamond, SiC and nitrides.", "warnings": ["Nothing tests how far the two crystals would react in time, or whether this interface could be grown. Other faces, endings or oxygen contents can give very different values."], "caution": "Some of these results are doubtful; see the notes after them.", "substrate": {"formula": "PbSb2O6", "space_group": "P-31m", "lattice_lengths_A": [5.313, 5.313, 5.35], "face": "(11-20)", "cells_in_the_ending": 1, "outer_planes_before_relaxing": "O₂, O at 0.4 Å, PbSb₂ at 1.0 Å, O at 1.6 Å", "on_the_relaxed_bare_face": "each element's outermost atom lies at a depth of 0.0 Å for O, 0.8 Å for Pb and 1.1 Å for Sb", "hse06_gap_eV": 3.21, "r2scan_rvv10_gap_without_spin_orbit_coupling_eV": 2.53, "spin_orbit_coupling_included": true, "bare_ionisation_energy_eV": 7.44, "bare_electron_affinity_eV": 4.22}, "film": {"formula": "V5Si3", "space_group": "I4/mcm", "lattice_lengths_A": [9.34, 9.34, 4.69], "face": "(101)", "cells_in_the_ending": 1, "outer_planes_before_relaxing": "V, VSi at 0.5 Å, V₂Si at 0.8 Å, Si at 1.1 Å", "on_the_relaxed_bare_face": "each element's outermost atom lies at a depth of 0.0 Å for V and 0.1 Å for Si", "note": "The lattice lengths are the unstrained crystal's, and the bare levels the strained film's.", "bare_work_function_eV": 4.38}, "fit": "2 cells of V₅Si₃(101) on 2 of PbSb₂O₆(11-20), with [010] along [1-100], in 98.5 Å² and 222 atoms; the film is strained by +2.4% and −1.5% in the plane and −0.3% along its normal", "values": {"electron_barrier_eV": 0.49, "hole_barrier_eV": 2.73, "work_of_separation_J_per_m2": 3.31, "shortest_distance_across_A": 1.68, "interface_dipole_eV": -0.33}, "standard_errors": {"work_of_separation_J_per_m2": 0.08, "electron_barrier_eV": 0.06, "hole_barrier_eV": 0.06, "interface_dipole_eV": 0.32, "shortest_distance_across_A": 0.02}, "definitions": {"electron_barrier_eV": "The substrate's conduction edge less the Fermi level.", "hole_barrier_eV": "The Fermi level less the substrate's valence edge.", "work_of_separation_J_per_m2": "The energy to part the interface into two relaxed slabs, with the film still strained.", "shortest_distance_across_A": "The shortest distance between an atom of the substrate and one of the film.", "interface_dipole_eV": "How far joining raises the film's levels against the substrate's, from where a common vacuum level puts them.", "standard_errors": "Rough allowances for tied endings, a field in a slab, charge in r²SCAN's bands or a semimetal's gap on the k-mesh. They aren't statistical, and leave out the method's own error."}, "search": ["the learned potential PET-MAD, with D3's dispersion, relaxed 48 placings of 3 pairs of endings, and has a work of separation of 3.51 J/m² for this one", "PbSb₂O₆ ends, before relaxing and in one cell of its face, in O₂, O at 0.4 Å, PbSb₂ at 1.0 Å, O at 1.6 Å", "V₅Si₃ ends, before relaxing and in one cell of its face, in V, VSi at 0.5 Å, V₂Si at 0.8 Å, Si at 1.1 Å"], "other_endings": ["in the same DFT with V₅Si₃ ending in V, V at 0.6 Å, VSi at 1.1 Å, V₂Si at 1.4 Å, which ranks 0.03 J/m² behind: electron barrier 0.61 eV, hole barrier 2.60 eV, dipole −0.97 eV and work of separation 3.47 J/m², with a bare work function of 3.87 eV for V₅Si₃ and Si–O nearest across (its joined cell's furthest atom, of O, moved 3.10 Å; less sure, for a rearranged joined cell and the start of a reaction or of mixing)", "in the same DFT with V₅Si₃ ending in VSi, V₂Si at 0.4 Å, Si at 0.7 Å, V at 1.1 Å, which ranks 0.29 J/m² behind: electron barrier 0.27 eV, hole barrier 2.95 eV, dipole −0.19 eV and work of separation 3.22 J/m², with a bare work function of 4.30 eV for V₅Si₃ and Si–O nearest across (its joined cell's furthest atom, of O, moved 4.95 Å; less sure, for a rearranged joined cell and the start of a reaction or of mixing)", "another pair of endings ties with the first, in this ranking or in the potential's alone, so its values could have come first"], "bonding": "shortest distance across 1.68 Å (Si–O, the film's atom first); contacts within 1.17 times their covalent radii and 0.7 Å of both atoms' shortest: Si–O 3.0 per nm² at 1.68–1.71 Å, V–O 12.2 per nm² at 1.88–2.24 Å, V–Sb 2.0 per nm² at 2.79–2.86 Å", "structure": {"cell_A": [[0.0, 9.203, 0.0], [-10.7, 0.0, 0.0], [0.0, 0.0, 44.8]], "symbols": "O O O Pb Sb Sb O O O O O O Pb Sb Sb O O O O O O Pb Sb Sb O O O O O O Pb Sb Sb O O O O O O Pb Sb Sb O O O O O O Pb Sb Sb O O O O O O Pb Sb Sb O O O O O O Pb Sb Sb O O O O O O Pb Sb Sb O O O O O O Pb Sb Sb O O O O O O Pb Sb Sb O O O O O O Pb Sb Sb O O O O O O Pb Sb Sb O O O O O O Pb Sb Sb O O O V Si V V Si V Si V V Si V V Si V Si V V Si V V Si V Si V V Si V V Si V Si V V Si V V Si V Si V V Si V V Si V Si V V Si V V Si V Si V V Si V V Si V Si V V Si V V Si V Si V V Si V V Si V Si V V Si V V Si V Si V V Si V V Si V Si V", "substrate_atoms": 126, "positions_from_the_learned_potential_A": [[-3.56, 1.72, 7.08], [-3.57, 7.48, 7.08], [-4.05, 4.6, 7.63], [-4.88, 9.2, 7.91], [-2.92, 6.13, 8.2], [-2.92, 3.07, 8.2], [-1.64, 4.6, 8.41], [-1.59, 7.29, 9.18], [-1.59, 1.9, 9.18], [-3.86, 6.32, 9.92], [-3.86, 2.88, 9.92], [-3.73, 9.2, 10.08], [-5.42, 4.6, 10.79], [-2.65, 1.55, 10.81], [-2.65, 7.65, 10.81], [-1.57, 9.2, 11.45], [-1.55, 2.85, 11.86], [-1.55, 6.35, 11.85], [-3.78, 1.75, 12.47], [-3.78, 7.46, 12.47], [-3.78, 4.6, 12.84], [-5.35, 9.2, 13.48], [-2.68, 6.14, 13.48], [-2.68, 3.07, 13.48], [-1.57, 4.6, 14.12], [-1.57, 7.46, 14.49], [-1.57, 1.75, 14.49], [-3.78, 6.35, 15.13], [-3.78, 2.86, 15.13], [-3.78, 9.2, 15.49], [-5.35, 4.6, 16.14], [-2.68, 1.53, 16.14], [-2.68, 7.67, 16.14], [-1.57, 9.2, 16.78], [-1.57, 2.86, 17.14], [-1.57, 6.35, 17.14], [-3.78, 1.75, 17.78], [-3.78, 7.46, 17.78], [-3.78, 4.6, 18.15], [-5.35, 9.2, 18.79], [-2.68, 6.14, 18.79], [-2.68, 3.07, 18.79], [-1.57, 4.6, 19.43], [-1.59, 7.42, 19.86], [-1.62, 1.71, 19.81], [-3.81, 6.27, 20.45], [-3.81, 2.89, 20.47], [-3.85, 9.14, 20.81], [-5.43, 4.6, 21.51], [-2.76, 1.51, 21.42], [-2.75, 7.6, 21.45], [-1.68, 9.14, 22.08], [-1.59, 2.67, 22.5], [-1.67, 6.35, 22.58], [-3.91, 1.57, 23.05], [-3.98, 7.36, 23.06], [-3.49, 4.35, 23.68], [-5.35, 9.14, 23.86], [-2.83, 6.1, 24.19], [-2.63, 2.63, 24.3], [-1.26, 4.04, 25.55], [-1.22, 8.02, 25.6], [-10.51, 1.38, 26.03], [-8.91, 1.72, 7.08], [-8.92, 7.48, 7.08], [-9.4, 4.6, 7.63], [-10.23, 9.2, 7.91], [-8.27, 6.13, 8.2], [-8.27, 3.07, 8.2], [-6.99, 4.6, 8.41], [-6.94, 7.29, 9.18], [-6.94, 1.9, 9.18], [-9.21, 6.32, 9.92], [-9.21, 2.88, 9.92], [-9.08, 9.2, 10.08], [-0.07, 4.6, 10.79], [-8.0, 1.55, 10.81], [-8.0, 7.65, 10.81], [-6.92, 9.2, 11.45], [-6.9, 2.85, 11.86], [-6.9, 6.35, 11.85], [-9.13, 1.75, 12.47], [-9.13, 7.46, 12.47], [-9.13, 4.6, 12.84], [0.0, 9.2, 13.48], [-8.02, 6.14, 13.48], [-8.02, 3.07, 13.48], [-6.92, 4.6, 14.12], [-6.92, 7.46, 14.49], [-6.92, 1.75, 14.49], [-9.13, 6.35, 15.13], [-9.13, 2.86, 15.13], [-9.13, 9.2, 15.49], [0.0, 4.6, 16.14], [-8.02, 1.53, 16.14], [-8.02, 7.67, 16.14], [-6.92, 9.2, 16.78], [-6.92, 2.86, 17.14], [-6.92, 6.35, 17.14], [-9.13, 1.75, 17.78], [-9.13, 7.46, 17.78], [-9.13, 4.6, 18.15], [0.0, 9.2, 18.79], [-8.02, 6.14, 18.79], [-8.02, 3.07, 18.79], [-6.92, 4.6, 19.43], [-6.94, 7.45, 19.88], [-6.91, 1.8, 19.89], [-9.15, 6.33, 20.47], [-9.12, 2.94, 20.48], [-9.15, 0.08, 20.88], [-0.03, 4.57, 21.46], [-8.02, 1.63, 21.52], [-8.1, 7.69, 21.48], [-6.97, 0.06, 22.18], [-6.91, 2.87, 22.64], [-7.04, 6.58, 22.73], [-9.18, 1.89, 23.1], [-9.37, 7.52, 23.01], [-9.12, 4.68, 23.7], [-10.65, 0.16, 23.65], [-8.26, 6.36, 24.34], [-8.01, 3.13, 24.33], [-6.69, 4.83, 24.62], [-4.71, 6.25, 26.11], [-4.33, 2.58, 25.66], [-4.28, 5.61, 37.72], [-8.87, 6.18, 37.56], [-3.09, 8.35, 37.3], [-10.67, 7.83, 37.38], [-5.51, 7.71, 37.56], [-7.98, 8.38, 37.01], [-7.32, 1.58, 37.15], [-6.62, 5.6, 36.62], [-5.32, 0.53, 36.1], [-4.61, 4.59, 35.48], [-4.06, 6.99, 35.49], [-1.15, 7.68, 35.37], [-6.44, 7.66, 35.29], [-8.94, 7.0, 35.1], [-3.12, 9.2, 34.91], [-7.66, 0.53, 34.63], [-6.41, 5.6, 33.89], [-5.63, 1.55, 33.58], [-5.12, 8.38, 33.31], [-2.21, 7.66, 33.21], [-7.56, 7.7, 33.2], [-10.04, 8.37, 33.07], [-4.18, 6.16, 32.88], [-8.76, 5.61, 32.49], [-7.47, 0.56, 31.86], [-6.72, 4.59, 31.46], [-6.21, 6.99, 31.26], [-3.31, 7.67, 31.12], [-8.67, 7.67, 31.14], [-5.76, 2.38, 31.03], [-5.24, 9.2, 30.81], [-4.48, 5.15, 30.44], [-8.57, 5.61, 29.8], [-7.84, 1.55, 29.38], [-7.29, 8.38, 29.23], [-4.46, 7.64, 29.05], [-9.72, 7.71, 29.03], [-1.46, 8.34, 28.9], [-6.39, 6.15, 28.79], [-5.63, 1.03, 28.39], [-4.3, 5.16, 27.74], [-3.69, 0.01, 27.37], [-8.34, 7.06, 27.02], [-5.61, 7.65, 26.97], [-0.08, 7.57, 26.82], [-2.76, 7.09, 26.74], [-7.4, 0.11, 26.82], [-6.51, 5.16, 26.39], [-9.63, 1.0, 37.72], [-3.52, 1.57, 37.56], [-8.44, 3.75, 37.3], [-5.32, 3.23, 37.38], [-0.16, 3.11, 37.56], [-2.63, 3.78, 37.01], [-1.97, 6.18, 37.15], [-1.27, 1.0, 36.62], [-10.67, 5.13, 36.1], [-9.96, 9.2, 35.48], [-9.41, 2.39, 35.49], [-6.5, 3.08, 35.37], [-1.09, 3.06, 35.29], [-3.59, 2.4, 35.1], [-8.47, 4.6, 34.91], [-2.31, 5.13, 34.63], [-1.06, 1.0, 33.89], [-0.28, 6.15, 33.58], [-10.47, 3.78, 33.31], [-7.56, 3.05, 33.21], [-2.21, 3.1, 33.2], [-4.69, 3.76, 33.07], [-9.53, 1.56, 32.88], [-3.41, 1.01, 32.49], [-2.12, 5.16, 31.86], [-1.38, 9.2, 31.44], [-0.85, 2.39, 31.27], [-8.67, 3.09, 31.13], [-3.32, 3.07, 31.13], [-0.41, 6.98, 31.01], [-10.61, 4.6, 30.79], [-9.85, 0.54, 30.44], [-3.21, 1.02, 29.73], [-2.46, 6.15, 29.32], [-1.94, 3.76, 29.19], [-9.76, 3.1, 28.96], [-4.44, 3.1, 29.04], [-6.87, 3.76, 28.96], [-0.94, 1.56, 28.88], [-0.18, 5.65, 28.39], [-9.69, 0.54, 27.66], [-8.82, 4.68, 27.37], [-3.03, 2.35, 27.2], [-0.24, 2.98, 26.89], [-5.47, 3.01, 26.81], [-7.82, 2.52, 26.99], [-1.94, 4.81, 26.93], [-1.4, 0.48, 26.7]], "relaxed_positions_A": [[-3.56, 1.72, 7.08], [-3.57, 7.48, 7.08], [-4.05, 4.6, 7.63], [-4.88, 9.2, 7.91], [-2.92, 6.13, 8.2], [-2.92, 3.07, 8.2], [-1.64, 4.6, 8.41], [-1.59, 7.29, 9.18], [-1.59, 1.9, 9.18], [-3.86, 6.32, 9.92], [-3.86, 2.88, 9.92], [-3.73, 9.2, 10.08], [-5.42, 4.6, 10.79], [-2.65, 1.55, 10.81], [-2.65, 7.65, 10.81], [-1.57, 9.2, 11.45], [-1.55, 2.85, 11.86], [-1.55, 6.35, 11.85], [-3.78, 1.75, 12.47], [-3.78, 7.46, 12.47], [-3.78, 4.6, 12.84], [-5.35, 9.2, 13.48], [-2.68, 6.14, 13.48], [-2.68, 3.07, 13.48], [-1.57, 4.6, 14.12], [-1.57, 7.46, 14.49], [-1.57, 1.75, 14.49], [-3.78, 6.35, 15.13], [-3.78, 2.86, 15.13], [-3.78, 9.2, 15.49], [-5.35, 4.6, 16.14], [-2.68, 1.53, 16.14], [-2.68, 7.67, 16.14], [-1.57, 9.2, 16.78], [-1.57, 2.86, 17.14], [-1.57, 6.35, 17.14], [-3.78, 1.75, 17.78], [-3.78, 7.46, 17.78], [-3.78, 4.6, 18.15], [-5.35, 9.2, 18.79], [-2.68, 6.14, 18.79], [-2.68, 3.07, 18.79], [-1.57, 4.6, 19.43], [-1.59, 7.42, 19.84], [-1.64, 1.64, 19.7], [-3.8, 6.27, 20.44], [-3.84, 2.83, 20.38], [-3.86, 9.1, 20.77], [-5.38, 4.61, 21.66], [-2.76, 1.47, 21.33], [-2.74, 7.57, 21.47], [-1.68, 9.14, 22.04], [-1.57, 2.75, 22.22], [-1.65, 6.36, 22.58], [-3.88, 1.64, 22.95], [-3.96, 7.37, 23.09], [-3.31, 4.37, 23.71], [-5.3, 9.24, 23.88], [-2.8, 6.16, 24.3], [-2.47, 2.58, 24.15], [-1.27, 3.62, 25.8], [-0.71, 7.92, 25.59], [-10.13, 1.25, 26.0], [-8.91, 1.72, 7.08], [-8.92, 7.48, 7.08], [-9.4, 4.6, 7.63], [-10.23, 9.2, 7.91], [-8.27, 6.13, 8.2], [-8.27, 3.07, 8.2], [-6.99, 4.6, 8.41], [-6.94, 7.29, 9.18], [-6.94, 1.9, 9.18], [-9.21, 6.32, 9.92], [-9.21, 2.88, 9.92], [-9.08, 9.2, 10.08], [-0.07, 4.6, 10.79], [-8.0, 1.55, 10.81], [-8.0, 7.65, 10.81], [-6.92, 9.2, 11.45], [-6.9, 2.85, 11.86], [-6.9, 6.35, 11.85], [-9.13, 1.75, 12.47], [-9.13, 7.46, 12.47], [-9.13, 4.6, 12.84], [0.0, 9.2, 13.48], [-8.02, 6.14, 13.48], [-8.02, 3.07, 13.48], [-6.92, 4.6, 14.12], [-6.92, 7.46, 14.49], [-6.92, 1.75, 14.49], [-9.13, 6.35, 15.13], [-9.13, 2.86, 15.13], [-9.13, 9.2, 15.49], [0.0, 4.6, 16.14], [-8.02, 1.53, 16.14], [-8.02, 7.67, 16.14], [-6.92, 9.2, 16.78], [-6.92, 2.86, 17.14], [-6.92, 6.35, 17.14], [-9.13, 1.75, 17.78], [-9.13, 7.46, 17.78], [-9.13, 4.6, 18.15], [0.0, 9.2, 18.79], [-8.02, 6.14, 18.79], [-8.02, 3.07, 18.79], [-6.92, 4.6, 19.43], [-6.94, 7.48, 19.82], [-6.94, 1.76, 19.83], [-9.14, 6.35, 20.44], [-9.12, 2.91, 20.45], [-9.15, 0.07, 20.91], [-0.07, 4.58, 21.49], [-8.01, 1.62, 21.5], [-8.06, 7.68, 21.47], [-6.94, 0.04, 22.14], [-6.84, 2.86, 22.54], [-6.95, 6.49, 22.59], [-9.09, 1.91, 23.12], [-9.23, 7.47, 23.06], [-8.99, 4.64, 23.78], [-10.57, 0.13, 23.61], [-8.04, 6.3, 24.33], [-7.82, 3.1, 24.34], [-6.5, 4.76, 24.51], [-4.56, 6.05, 25.95], [-3.93, 2.43, 25.62], [-3.89, 5.54, 37.76], [-8.48, 6.1, 37.61], [-2.7, 8.28, 37.34], [-10.28, 7.76, 37.43], [-5.12, 7.64, 37.61], [-7.59, 8.31, 37.05], [-6.93, 1.51, 37.2], [-6.22, 5.53, 36.66], [-4.93, 0.46, 36.14], [-4.21, 4.52, 35.52], [-3.66, 6.92, 35.53], [-0.76, 7.61, 35.42], [-6.05, 7.59, 35.34], [-8.54, 6.93, 35.15], [-2.73, 9.13, 34.95], [-7.27, 0.46, 34.67], [-6.02, 5.53, 33.94], [-5.23, 1.48, 33.63], [-4.73, 8.31, 33.35], [-1.82, 7.59, 33.26], [-7.16, 7.63, 33.25], [-9.65, 8.3, 33.12], [-3.79, 6.09, 32.92], [-8.37, 5.54, 32.54], [-7.08, 0.49, 31.91], [-6.33, 4.52, 31.49], [-5.82, 6.92, 31.28], [-2.94, 7.6, 31.17], [-8.27, 7.6, 31.17], [-5.37, 2.31, 31.06], [-4.87, 9.13, 30.81], [-4.1, 5.08, 30.45], [-8.17, 5.55, 29.83], [-7.42, 1.44, 29.44], [-6.89, 8.25, 29.22], [-4.04, 7.58, 29.04], [-9.34, 7.63, 29.07], [-1.05, 8.26, 28.92], [-5.98, 6.04, 28.8], [-5.22, 0.99, 28.36], [-3.95, 5.13, 27.73], [-3.28, -0.0, 27.36], [-7.94, 6.97, 27.11], [-5.21, 7.52, 26.97], [0.4, 7.47, 26.82], [-2.11, 7.12, 26.99], [-6.97, 0.02, 26.87], [-6.16, 5.04, 26.34], [-9.24, 0.93, 37.76], [-3.13, 1.5, 37.61], [-8.05, 3.68, 37.34], [-4.93, 3.16, 37.43], [0.23, 3.04, 37.61], [-2.24, 3.71, 37.05], [-1.58, 6.11, 37.2], [-0.87, 0.93, 36.66], [-10.28, 5.06, 36.14], [-9.56, 9.13, 35.52], [-9.02, 2.32, 35.53], [-6.11, 3.01, 35.42], [-0.7, 2.99, 35.34], [-3.19, 2.33, 35.15], [-8.08, 4.53, 34.95], [-1.92, 5.06, 34.67], [-0.67, 0.93, 33.94], [0.12, 6.08, 33.63], [-10.08, 3.71, 33.35], [-7.17, 2.98, 33.26], [-1.81, 3.03, 33.25], [-4.3, 3.69, 33.12], [-9.14, 1.49, 32.92], [-3.02, 0.94, 32.54], [-1.73, 5.09, 31.91], [-0.99, 9.13, 31.48], [-0.45, 2.33, 31.31], [-8.28, 3.0, 31.17], [-2.93, 2.99, 31.16], [-0.02, 6.91, 31.07], [-10.22, 4.52, 30.82], [-9.44, 0.46, 30.46], [-2.84, 0.95, 29.77], [-2.05, 6.07, 29.42], [-1.54, 3.67, 29.24], [-9.34, 3.01, 29.03], [-4.03, 3.04, 29.03], [-6.48, 3.65, 28.98], [-0.55, 1.47, 28.92], [0.22, 5.58, 28.4], [-9.28, 0.46, 27.69], [-8.42, 4.58, 27.4], [-2.52, 2.41, 27.2], [0.13, 2.82, 26.95], [-5.05, 2.93, 26.76], [-7.42, 2.43, 27.01], [-1.59, 4.78, 27.02], [-0.97, 0.37, 26.71]], "largest_force_eV_per_A": 0.02}, "notes_on_the_results": {"warnings": ["The joined cell has rearranged, moving an atom of O in PbSb₂O₆ by 3.1 Å, and another search could end elsewhere.", "The crystals have begun to react or mix, and the values include that. These atoms have lost at least half of their shortest bonds to their own crystal, and are bonded to the other: 2 O of PbSb₂O₆ (from Sb to Si) and 1 O of PbSb₂O₆ (from Sb to V)."]}, "run_times": ["structure search with the learned potential PET-MAD and D3 (222 atoms): 1,223 s on 16 vCPUs (AMD EPYC).", "r²SCAN+rVV10 potentials and edges of a bulk crystal in our DFT code (9 atoms): 5 s on 16 vCPUs (AMD EPYC).", "HSE06 band edges of a bulk crystal in our DFT code (9 atoms): 10 s on 16 vCPUs (AMD EPYC).", "r²SCAN+rVV10 relaxation of a slab in our DFT code, 8 runs (96 to 222 atoms): 91 to 3,184 s each on 16 vCPUs (AMD EPYC, Intel Xeon).", "r²SCAN+rVV10 single point of a slab in our DFT code, 3 runs (222 atoms): 423 to 501 s each on 60 vCPUs (Intel Xeon).", "r²SCAN+rVV10 single point of a slab in our DFT code, 4 runs (96 to 126 atoms): 83 to 221 s each on 16 vCPUs (Intel Xeon)."]}